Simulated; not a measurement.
{"reaction": "MoOCl4 + H2O2 → MoO(OOH)Cl3 + HCl", "what": "Protolysis in the gas: the OOH of H2O2 takes the place of Cl on Mo, and that leaves with its H.", "about": "One reaction of two uncharged molecules in the gas. The first is a precursor for atomic layer or chemical vapour deposition, a fragment of one or the product of its earlier exchanges, and the other a co-reactant, etchant, by-product or radical that it may meet. Such reactions run where doses overlap, and are only analogues of those on a surface. The reaction was listed by rule, so the same pair may react faster in another way, and its molecules may never have been made. Each is taken as a monomer, though some, such as BH3 and many of Al's, dimerise. Formulas show which atoms are joined, and no multiple bonds.", "method": {"program": "PySCF 2.15.1, in Gaussian basis sets with density fitting. Elements beyond Kr have scalar-relativistic core potentials, and lighter ones no relativity.", "search": "The learned potential OrbMol-v2 searched each molecule's shapes, conformers and spins. It sought the path from random guesses with the bonds half made, and by drawing the free molecules together, and followed each saddle down on both sides. Isomers of one complex are taken to interconvert freely.", "structures": "The lowest few forms of each molecule and the lowest path's saddles were relaxed in ωB97X-D3(BJ), in def2-TZVP with def2-SVP on C and H. So were that path's intermediates, and the reactants' complex and the deepest one where the potential binds them by over 34 kJ/mol, in one whole spin. That functional also gave the harmonic vibrations (by finite differences), the dipoles, the Mayer bond orders and the Hirshfeld charges, whose free atoms are spherical, spin-restricted Hartree–Fock ones.", "energies": "Single points on those structures in def2-TZVPD, with no counterpoise correction. ωB97M-V is the main method, and each molecule has the spin that is lowest in it. Open shells are unrestricted, and so is a singlet saddle, pair's complex or molecule with a partly filled d shell, where ωB97X-D3(BJ) finds that lower. Those states were tested for stability only in that functional, from which the others start. The d⁰ molecules of Cr, Ru and Os were tested too, unless a doubt says otherwise, but are taken as open shells only where all four functionals prefer that by 8 kJ/mol or more, since exact exchange favours it. Other singlet molecules are restricted and untested. r²SCAN has no exact exchange, and usually puts barriers too low. Spin–orbit coupling is left out, but for the levels of free O, OH and halogen atoms, which are from separate first-order PBE0 runs in our DFT code.", "CCSD(T)": "On restricted Hartree–Fock orbitals with a frozen core, in def2-TZVPP, plus MP2's change on going to def2-QZVPP. It isn't extrapolated to a complete basis. Transition metals' outer s and p shells, and the d shells of Ga to Br and In to I, are correlated in these valence bases with no counterpoise correction, which overbinds their saddles and complexes (by up to 26 kJ/mol, or 39%, in a few tests in MP2).", "thermal_terms": "Ideal gases at 1 bar, of rigid rotors with unscaled harmonic vibrations, each in one conformer. The entropy of modes under about 100 cm⁻¹ is damped by Grimme's formula. All the methods share these terms.", "rates": "Transition-state theory from the free reactants over each saddle, with Eckart's tunnelling. That is in series with their meeting, as hard spheres 5 Å across, and with the products' parting, by detailed balance with such a meeting (or for a single product, with its falling apart at kT/h). They're forward rates, in the limit of high pressure, with any complex in a steady state. An error of 10 kJ/mol changes one eightfold at 300 °C. The shared entropies' error can be tenfold too, and isn't in the spread."}, "known_errors": ["Against measurements on small molecules, ωB97M-V missed three of our five marks. Its reaction enthalpies are off by 7 kJ/mol on average (8%) in 27 cases with no transition metal, which passed, and by 20 (24%) in 14 with one, which missed. Its 16 rates of abstraction are off threefold on average, which passed. Its 12 other rates are off twentyfold, and their changes between like cases by 106%, which missed. The worst are its only two of transition metals: Ti(NMe2)4 with NH3 is ten million times too slow, for no known reason, and Fe(CO)4 with H2, which changes spin, 20,000 times too fast. Its 20 activation energies are off by 7 kJ/mol (42%), which missed. In that order CCSD(T), which lacks that Ti case, is off by 6%, 16%, elevenfold, eightfold and 21%. Four more cases have no calculated rate. Nearly all the rates are of silanes and germanes, and none is of Mo, W, Ru, Rh or Ir, nor of an exchange between centres, a silylation, an addition to an oxo or a transfer of O.", "In 47 random cases with a rate, most of them small, a separate search from other random starts gave one over ten times higher in 1 (2%), by 300,000 times, and over ten times lower in 2.", "DFT refines only the potential's lowest saddle for a stage, unless that fails. "], "molecules": {"MoOCl4": {"spin": "singlet", "reacting_bonds": ["Mo–Cl 2.27 Å, order 1.09"], "charges_e": ["Mo +0.82"], "dipole_D": 0.01, "symmetry_number": 4}, "H2O2": {"spin": "singlet", "reacting_bonds": ["H–O 0.97 Å, order 0.98"], "dipole_D": 1.85, "symmetry_number": 2}, "MoO(OOH)Cl3": {"spin": "singlet", "reacting_bonds": ["Mo–O 1.93 Å, order 0.88; summed over that group's 2 donor atoms, 1.30"], "charges_e": ["Mo +0.82"], "dipole_D": 3.0, "symmetry_number": 1}, "HCl": {"spin": "singlet", "reacting_bonds": ["H–Cl 1.28 Å, order 0.99"], "dipole_D": 1.26, "symmetry_number": 1}}, "reaction_enthalpy_at_298_K_kJ_mol": {"ωB97M-V": -19.7, "PW6B95-D3(BJ)": -12.0, "PBE0-D3(BJ)": -9.8, "r²SCAN-D4": -23.2, "CCSD(T)": -22.8, "range": "13.4 kJ/mol, 77% of their mean size", "signs": "agree"}, "of_which_zero_point_kJ_mol": -6.2, "reaction_entropy_at_298_K_J_mol_K": -22.1, "ωB97M-V_reaction_free_energy_at_1_bar_kJ_mol": {"100 °C": -11.5, "200 °C": -9.6, "300 °C": -7.7, "400 °C": -6.0}, "paths": [{"whole_spin": "singlet", "tries": 216, "path": "The lowest found. A lower one may exist.", "stages": [{"saddle_between": "the reactants' complex and the products' complex, by descents in DFT", "imaginary_mode_cm-1": "824i", "enthalpy_over_the_free_reactants_at_298_K_kJ_mol": {"ωB97M-V": 21.6, "PW6B95-D3(BJ)": 24.8, "PBE0-D3(BJ)": 17.7, "r²SCAN-D4": 2.6, "CCSD(T)": 22.9, "range": "22.2 kJ/mol, 124% of their mean size", "signs": "agree"}, "of_which_zero_point_kJ_mol": -8.0, "entropy_at_298_K_J_mol_K": -165.4, "parting": ["Mo–Cl 2.77 Å, order 0.51", "H–O 1.27 Å, order 0.35"], "forming": ["Mo–O 2.06 Å, order 0.64; summed over that group's 2 donor atoms, 0.70", "H–Cl 1.50 Å, order 0.58"], "charge_on_the_first_reactants_atoms_e": 0.03, "structure_Å": "Mo 0.00 0.00 0.00; Cl 0.04 -1.59 -1.59; Cl 2.75 -0.33 -0.18; Cl -0.07 -1.41 1.72; Cl 0.70 1.72 1.38; O -1.53 0.52 -0.17; O 0.94 1.14 -1.44; H 2.07 0.69 -1.06; O 0.72 2.52 -1.51; H 0.89 2.81 -0.58"}], "lowest_complexes_found": [{"what": "the reactants' complex", "enthalpy_over_the_free_reactants_at_298_K_kJ_mol": {"ωB97M-V": -55.2, "PW6B95-D3(BJ)": -50.9, "PBE0-D3(BJ)": -49.1, "r²SCAN-D4": -53.5, "range": "6.1 kJ/mol, 12% of their mean size", "signs": "agree"}, "entropy_at_298_K_J_mol_K": -149.8, "parting": ["Mo–Cl 2.33 Å, order 0.98", "H–O 0.98 Å, order 0.94"], "forming": ["Mo–O 2.48 Å, order 0.26", "H–Cl 2.31 Å, order 0.07"], "charge_on_the_first_reactants_atoms_e": -0.07}]}], "rates": {"°C": [100, 200, 300, 400], "log10_rate_constant_cm3_per_molecule_and_s": {"ωB97M-V": [-17.9, -17.1, -16.6, -16.1], "PW6B95-D3(BJ)": [-18.3, -17.5, -16.9, -16.4], "PBE0-D3(BJ)": [-17.3, -16.7, -16.2, -15.8], "r²SCAN-D4": [-15.3, -15.0, -14.8, -14.7], "CCSD(T)": [-18.1, -17.3, -16.7, -16.2], "range": [3.0, 2.5, 2.1, 1.7]}, "ωB97M-V_log10_chance_per_collision": [-8.5, -7.8, -7.3, -6.9], "ωB97M-V_limited_at_300_°C_by": "a saddle", "ωB97M-V_tunnelling_factor_at_the_highest_saddle": [1.6, 1.3, 1.2, 1.2]}, "run_times": ["search over shapes, conformers and spins, with the learned potential OrbMol-v2, 4 runs (2 to 8 atoms): 10 to 31 s each on 4 vCPUs (AMD EPYC, Intel Xeon).", "ωB97X-D3(BJ) relaxations and vibrations, and single points in four functionals, in PySCF, 2 runs (6 to 8 atoms): 326 to 892 s each on 8 vCPUs (AMD EPYC).", "ωB97X-D3(BJ) relaxations and vibrations, and single points in four functionals, in PySCF, 2 runs (2 to 4 atoms): 8 to 23 s each on 4 vCPUs (AMD EPYC).", "search for a reaction's path, with the learned potential OrbMol-v2, 2 runs (10 atoms): 257 to 349 s each on 16 vCPUs (AMD EPYC).", "ωB97X-D3(BJ) saddle search and vibrations, and single points in four functionals, in PySCF (10 atoms): 1,720 s on 8 vCPUs (AMD EPYC).", "ωB97X-D3(BJ) relaxation of a complex, its vibrations, and single points in four functionals, in PySCF (10 atoms): 1,424 s on 8 vCPUs (AMD EPYC).", "CCSD(T) in a triple-zeta basis, and MP2 in that and a quadruple-zeta one, in PySCF, 2 runs (8 to 10 atoms): 1,372 to 3,182 s each on 16 vCPUs (AMD EPYC).", "CCSD(T) in a triple-zeta basis, and MP2 in that and a quadruple-zeta one, in PySCF (6 atoms): 504 s on 8 vCPUs (AMD EPYC).", "CCSD(T) in a triple-zeta basis, and MP2 in that and a quadruple-zeta one, in PySCF, 2 runs (2 to 4 atoms): 4 to 10 s each on 4 vCPUs (AMD EPYC)."]}